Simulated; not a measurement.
{"property": "segregation of a dopant, solute or vacancy to a planar fault", "host": "W", "host_structure": "bcc", "fault": "coherent twin boundary on (1 1 2)", "guest": "Ta on a site of W", "series": ["Guests on sites of W at the coherent twin boundary on (1 1 2) in bcc W"], "definition": "A segregation energy is that of the cell with the guest at a site, less that with it at the reference, 9.1 Å from the fault's middle. A negative one means that the fault binds the guest. The crystal is mirrored across the boundary.", "method": "r²SCAN in our DFT code, with plane waves and PAW, in a fixed periodic cell of 168 sites, in which the faults lie 18 Å apart and the guest 9.0 Å from its images. The learned potential PET-MAD, which knows no charge, relaxed 15 starts, with the guest or its neighbours pushed off each site. r²SCAN relaxed every atom, from each ideal site, keeping each start's symmetry, with each grain's centre held sideways, and also the joint centre of the two twin planes. The plane waves faded out smoothly about a cutoff of 330 eV, with Gaussian smearing of 0.2 eV, and energies are taken to zero width. It was relaxed on 4×4×1 k-points, and its energy is on 7×7×2. Our DFT code's search for lower electronic states ran on each final structure, on the coarser mesh, and included magnetic ones. PBEsol and RPBE repeated the main sites as single points on r²SCAN's structures, at 330 and 330 eV. The structures were scaled by 0.995 for PBEsol and 1.009 for RPBE, which brings the pure host to that functional's own volume. There is no spin–orbit coupling, and no vibration or temperature. Neighbours are listed out to 3.35 Å, or to 1.22 times the nearest one's distance if that is more.", "known_errors": "These segregation energies haven't been checked against measurements. Wider or longer cells, or denser k-meshes, moved the energies of ten substitutional solutes in nonmagnetic elemental metals by 0.005 eV (5%) on average, and at most by 0.02. Larger cells weren't tried in compounds. A search with three times the starts and no symmetry changed one of 13 cases drawn at random, none of them an interstitial, by over 0.01 eV. That was Ni in TiN, by 0.06, which can leave its site in several directions. A metal's expansion is an estimate, corrected by the finer mesh's stress and a guessed stiffness, and can differ by 0.05 Å from its relaxed structure's.", "segregation_energy_on_the_site_nearest_the_fault's_middle_eV": {"r2SCAN": -0.005, "PBEsol": 0.022, "RPBE": 0.005}, "agreement": "A method is within 0.01 of zero, so the sign is unsure. They span 0.027, or 253% of their mean size.", "sites": [{"height_ang": 0.0, "segregation_energy_eV": {"r2SCAN": -0.005, "PBEsol": 0.022, "RPBE": 0.005}, "r2SCAN": {"without_the_guest": {"neighbours_ang": "2 W at 2.744, 6 W at 2.787, 4 W at 3.190, 2 W at 3.215", "bader_charge_e": 0.02}, "neighbours_ang": "1 W at 2.767, 1 W at 2.779, 2 W at 2.802, 4 W at 2.809, 4 W at 3.187, 2 W at 3.222", "move_off_the_site_ang": 0.0, "bader_charge_e": 0.83, "segregation_on_the_coarser_mesh_eV": -0.007}}, {"height_ang": -1.37, "segregation_energy_eV": {"r2SCAN": 0.089, "PBEsol": 0.105, "RPBE": 0.095}, "r2SCAN": {"without_the_guest": {"neighbours_ang": "1 W at 2.721, 2 W at 2.729, 3 W at 2.743, 2 W at 2.788, 1 W at 3.154, 2 W at 3.161, 2 W at 3.190", "bader_charge_e": -0.02}, "neighbours_ang": "2 W at 2.752, 1 W at 2.758, 2 W at 2.764, 1 W at 2.778, 2 W at 2.810, 1 W at 3.162, 4 W at 3.179", "move_off_the_site_ang": 0.03, "bader_charge_e": 0.77, "segregation_on_the_coarser_mesh_eV": 0.088}}, {"height_ang": -2.63, "segregation_energy_eV": {"r2SCAN": 0.069}, "r2SCAN": {"without_the_guest": {"neighbours_ang": "2 W at 2.729, 3 W at 2.743, 2 W at 2.752, 1 W at 2.785, 4 W at 3.163, 1 W at 3.172, 1 W at 3.215", "bader_charge_e": 0.0}, "neighbours_ang": "2 W at 2.749, 3 W at 2.761, 2 W at 2.771, 1 W at 2.805, 4 W at 3.167, 1 W at 3.181, 1 W at 3.214", "move_off_the_site_ang": 0.0, "bader_charge_e": 0.81, "segregation_on_the_coarser_mesh_eV": 0.066}}, {"height_ang": -7.81, "segregation_energy_eV": {"r2SCAN": 0.007}, "r2SCAN": {"without_the_guest": {"neighbours_ang": "7 W at 2.745, 1 W at 2.749, 6 W at 3.170", "bader_charge_e": 0.0}, "neighbours_ang": "6 W at 2.762, 2 W at 2.768, 6 W at 3.174", "move_off_the_site_ang": 0.0, "bader_charge_e": 0.82, "segregation_on_the_coarser_mesh_eV": 0.006}}, {"height_ang": -9.11, "role": "the reference", "stands_at_eV": 0.0, "r2SCAN": {"without_the_guest": {"neighbours_ang": "8 W at 2.745, 6 W at 3.169", "bader_charge_e": 0.0}, "neighbours_ang": "6 W at 2.762, 2 W at 2.767, 6 W at 3.174", "move_off_the_site_ang": 0.0, "bader_charge_e": 0.82}}], "relaxation_volume_at_the_reference_from_the_cell's_pressure_r2SCAN_ang3": 1.7, "clean_fault_r2SCAN": {"energy_mJ_per_m2": 827, "expansion_along_the_normal_ang": 0.09, "volume_for_each_site_ang3": 16.0}, "perfect_crystal_r2SCAN": {"space_group": "Im-3m (229)", "unstrained_cell_to_which_the_indices_refer": {"a_ang": 3.169, "b_ang": 3.169, "c_ang": 3.169, "alpha": 90.0, "beta": 90.0, "gamma": 90.0}, "bulk_modulus_at_fixed_shape_and_sites_GPa": 319}, "structures_r2SCAN": {"about": "The atoms are those nearest the guest, in Å from it, with z along the fault's normal.", "cell_ang": [[0.0, -8.963, 0.0], [8.233, 4.482, 0.0], [0.0, 0.0, 36.425]], "at_a_height_of_0.0_ang": ["Ta 0.000 0.000 0.000", "W -2.767 0.000 0.000", "W 2.779 0.000 0.000", "W -0.900 0.000 -2.653", "W -0.900 0.000 2.653", "W 0.949 -2.256 -1.380", "W 0.949 -2.256 1.380", "W 0.949 2.256 -1.380", "W 0.949 2.256 1.380", "W -1.804 2.240 -1.374", "W -1.804 2.240 1.374", "W -1.804 -2.240 -1.374", "W -1.804 -2.240 1.374", "W 1.848 0.000 -2.639", "W 1.848 0.000 2.639", "W 0.007 4.482 0.000", "W -3.644 0.000 -2.641", "W -3.644 0.000 2.641", "W 3.688 -2.240 -1.373", "W 3.688 -2.240 1.373", "W 3.688 2.240 -1.373", "W 3.688 2.240 1.373", "W 0.031 -2.243 -3.942", "W 0.031 -2.243 3.942", "W 0.031 2.243 -3.942", "W 0.031 2.243 3.942"], "at_the_reference": ["Ta 0.000 0.000 0.000", "W 2.761 0.000 -0.001", "W -2.761 0.000 0.001", "W -0.919 2.256 1.305", "W 0.919 2.256 -1.305", "W -0.919 -2.256 1.305", "W 0.919 -2.256 -1.305", "W -0.925 0.000 -2.608", "W 0.925 0.000 2.608", "W -1.826 0.000 2.595", "W 1.826 0.000 -2.595", "W -1.834 2.242 -1.298", "W 1.834 2.242 1.298", "W -1.834 -2.242 -1.298", "W 1.834 -2.242 1.298", "W -3.658 -2.241 1.299", "W 3.658 2.241 -1.299", "W 0.000 -4.482 0.000", "W -3.658 2.241 1.299", "W 3.658 -2.241 -1.299", "W 0.007 2.243 3.892", "W -0.007 2.243 -3.892", "W 3.667 0.000 2.594", "W 0.007 -2.243 3.892", "W -0.007 -2.243 -3.892", "W -3.667 0.000 -2.594"]}, "notes_on_the_results": {"doubts": ["r²SCAN in VASP gave no result, as its run crashed, or ran out of time or memory."]}, "run_times": ["r²SCAN relaxation of the perfect crystal, in our DFT code (1 atoms): 11 s on 8 vCPUs (AMD EPYC).", "a search of a boundary's structures on the learned potential PET-MAD (28 atoms): 39 s on 16 vCPUs (Intel Xeon).", "r²SCAN relaxation of a fault, with single points of it and of the perfect crystal, in our DFT code (28 atoms): 978 s on 16 vCPUs (AMD EPYC).", "a search of a guest's sites and forms on the learned potential PET-MAD (168 atoms): 38 s on 16 vCPUs (Intel Xeon).", "r²SCAN runs of the wide cell without a guest, in our DFT code, 2 runs (168 atoms): 230 to 742 s each on 16 vCPUs (AMD EPYC, Intel Xeon).", "r²SCAN relaxation and single point of a guest at one site, in our DFT code, 5 runs (168 atoms): 1,322 to 3,061 s each on 32 vCPUs (AMD EPYC 9755, Intel Xeon).", "PBEsol search for the perfect crystal's volume, in our DFT code (1 atoms): 5 s on 8 vCPUs (AMD EPYC).", "PBEsol single points on r²SCAN's structures, in our DFT code, 3 runs (168 atoms): 1,192 to 1,835 s each on 16 vCPUs (AMD EPYC, Intel Xeon, Intel Xeon 6975P-C).", "RPBE search for the perfect crystal's volume, in our DFT code (1 atoms): 5 s on 8 vCPUs (AMD EPYC).", "RPBE single points on r²SCAN's structures, in our DFT code, 3 runs (168 atoms): 1,367 to 3,282 s each on 16 vCPUs (AMD EPYC 9755, Intel Xeon, Intel Xeon 6975P-C)."]}